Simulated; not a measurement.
{"material": "amorphous Si₇₈Mg₁₅Y₇ oxide", "family": "silicate, aluminate and oxynitride glasses", "design": {"Al": 0, "Mg": 15, "Sr": 0, "La": 0, "Y": 7, "Sc": 0, "Ta": 0, "Ti": 0, "nitrogen": 0}, "nominal_atomic_percent": {"Si": 27.71, "Mg": 5.33, "Y": 2.49, "O": 64.48}, "method": "One small cell of this glass, which a learned potential quenched from the melt. r²SCAN in the DFT code relaxed the atoms without spin, in a cell whose volume the potential had set, and HSE06 was run on the result. A gap lies between a cell's highest filled and lowest empty levels at Γ, so tail and defect states count. The formation energy is from the elements' crystals and O₂ and N₂ molecules, with no correction. The quench is many orders of magnitude faster than any real melt's, and the glass has no hydrogen or pores, so a deposited film may be denser or lighter. This composition may crystallise or unmix when it is really melted.", "check_against_measurements": "None of these values has been checked against measurements.", "atoms_in_the_cell": {"Mg": 4, "O": 51, "Si": 22, "Y": 2}, "shows_crystalline_order": false, "formation_energy_ev_per_atom": -2.953, "r2scan_gap_ev": 4.872, "hse06_gap_ev": 5.956, "relaxation": {"converged": true, "steps": 11, "energy_change_ev": -0.096, "largest_force_left_ev_per_angstrom": 0.026}, "structure_from_the_learned_potential": {"cubic_cell_side_angstrom": 10.461, "positions_angstrom": {"Mg": [[2.27, 9.539, 6.77], [4.459, 2.22, 0.405], [6.592, 10.065, 9.79], [4.974, 8.499, 7.835]], "O": [[7.877, 2.579, 9.754], [6.531, 8.185, 9.06], [5.253, 9.231, 6.097], [4.735, 10.063, 8.932], [0.891, 4.742, 2.39], [5.302, 4.513, 4.449], [9.212, 10.08, 3.193], [0.922, 0.786, 2.242], [7.268, 5.637, 8.929], [0.013, 4.123, 8.32], [1.348, 9.885, 0.062], [2.116, 8.833, 2.29], [2.726, 5.641, 8.873], [3.014, 1.527, 9.571], [3.66, 3.937, 0.024], [7.122, 3.513, 7.41], [5.02, 2.148, 2.814], [5.835, 0.528, 1.001], [3.033, 7.883, 7.534], [5.318, 2.173, 8.819], [1.115, 6.039, 6.823], [2.819, 6.086, 1.1], [3.764, 2.464, 4.994], [0.429, 8.316, 4.255], [0.727, 10.033, 7.893], [3.299, 4.145, 2.92], [6.327, 5.885, 6.454], [7.222, 0.728, 8.081], [3.423, 0.83, 7.016], [5.037, 7.194, 4.456], [2.954, 8.869, 4.789], [9.882, 6.45, 0.947], [8.565, 5.021, 2.291], [8.556, 7.61, 3.061], [9.181, 9.792, 9.465], [4.995, 6.318, 10.064], [0.038, 1.56, 9.671], [3.396, 0.534, 1.676], [9.35, 1.482, 6.352], [3.732, 5.708, 6.294], [8.651, 8.819, 5.477], [0.076, 3.853, 5.652], [8.991, 1.527, 1.415], [9.862, 2.125, 3.841], [8.885, 5.521, 6.808], [10.093, 3.694, 0.433], [2.331, 6.573, 3.609], [2.56, 3.258, 7.266], [1.39, 1.538, 5.512], [7.215, 6.931, 0.846], [5.053, 9.804, 3.443]], "Si": [[6.944, 2.264, 8.428], [9.285, 2.317, 0.043], [2.363, 5.392, 2.505], [6.548, 6.779, 9.824], [1.949, 10.24, 1.523], [1.923, 8.127, 3.713], [7.433, 5.128, 7.387], [9.84, 1.006, 2.701], [10.02, 4.9, 1.523], [2.752, 2.132, 6.183], [3.625, 5.518, 10.263], [10.348, 2.259, 5.395], [4.108, 0.998, 8.537], [4.929, 0.521, 2.333], [2.637, 6.321, 7.352], [10.391, 4.877, 6.922], [8.458, 6.623, 1.81], [4.676, 8.794, 4.707], [4.383, 3.328, 3.798], [9.297, 8.69, 4.038], [0.234, 10.342, 9.42], [5.093, 5.841, 5.394]], "Y": [[8.878, 10.06, 7.183], [1.73, 3.309, 9.213]]}}, "structure_relaxed_by_dft": {"cubic_cell_side_angstrom": 10.461, "positions_angstrom": {"Mg": [[2.221, 9.521, 6.837], [4.505, 2.21, 0.391], [6.696, 10.066, 9.797], [4.972, 8.528, 7.855]], "O": [[7.843, 2.557, 9.768], [6.557, 8.19, 9.043], [5.223, 9.223, 6.099], [4.777, 10.084, 8.956], [0.938, 4.741, 2.259], [5.302, 4.478, 4.469], [9.235, 10.122, 3.224], [0.926, 0.81, 2.22], [7.359, 5.658, 8.898], [0.043, 4.146, 8.316], [1.292, 9.872, 0.055], [2.047, 8.822, 2.29], [2.732, 5.62, 8.895], [3.034, 1.52, 9.598], [3.699, 3.928, 0.05], [7.169, 3.514, 7.405], [4.964, 2.13, 2.826], [5.831, 0.549, 1.019], [3.037, 7.88, 7.568], [5.311, 2.205, 8.81], [1.145, 6.047, 6.818], [2.93, 6.112, 1.11], [3.736, 2.47, 5.036], [0.401, 8.322, 4.288], [0.634, 10.016, 7.915], [3.294, 4.156, 2.947], [6.352, 5.876, 6.446], [7.196, 0.737, 8.055], [3.398, 0.805, 7.052], [5.029, 7.165, 4.463], [2.938, 8.825, 4.801], [9.88, 6.467, 0.901], [8.603, 5.063, 2.31], [8.567, 7.664, 3.008], [9.08, 9.845, 9.515], [5.05, 6.278, 9.973], [0.009, 1.561, 9.67], [3.384, 0.476, 1.653], [9.338, 1.492, 6.308], [3.763, 5.706, 6.331], [8.596, 8.819, 5.455], [0.142, 3.847, 5.659], [8.974, 1.538, 1.43], [9.905, 2.18, 3.819], [8.924, 5.512, 6.753], [10.026, 3.71, 0.415], [2.28, 6.561, 3.597], [2.535, 3.23, 7.314], [1.376, 1.504, 5.553], [7.221, 6.924, 0.825], [5.033, 9.774, 3.444]], "Si": [[6.938, 2.27, 8.415], [9.257, 2.314, 0.046], [2.392, 5.406, 2.475], [6.598, 6.774, 9.787], [1.92, 10.226, 1.506], [1.888, 8.122, 3.725], [7.48, 5.127, 7.358], [9.856, 1.038, 2.699], [10.016, 4.924, 1.48], [2.724, 2.112, 6.228], [3.676, 5.504, 10.253], [10.359, 2.268, 5.384], [4.124, 1.001, 8.549], [4.899, 0.492, 2.33], [2.651, 6.319, 7.373], [10.431, 4.875, 6.917], [8.48, 6.644, 1.786], [4.659, 8.762, 4.718], [4.354, 3.311, 3.827], [9.274, 8.715, 4.04], [0.151, 10.332, 9.441], [5.102, 5.814, 5.405]], "Y": [[8.843, 10.09, 7.142], [1.732, 3.311, 9.27]]}}, "run_times": ["a learned potential's quench at 7 K/ps in LAMMPS, 4 melts to a run, 4 runs (400 to 402 atoms): 3,198 to 3,326 s each on 4 vCPUs (AMD EPYC).", "a learned potential's quench of 6 small cells in LAMMPS (79 atoms): 176 s on 4 vCPUs (AMD EPYC).", "r²SCAN relaxation, 6 runs (79 to 81 atoms): 30 to 92 s each on 16 vCPUs (Intel Xeon).", "r²SCAN single point, 6 runs (79 to 81 atoms): 7 to 15 s each on 16 vCPUs (AMD EPYC, Intel Xeon).", "HSE06 single point, 6 runs (79 to 81 atoms): 22 to 43 s each on 16 vCPUs (Intel Xeon)."]}